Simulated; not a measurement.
{"series": "Wet etching by peracetic acid with HF, as an oxidant, with 3 further water molecules: Si–SiH₃, with H or SiH₃ on the centre", "what_changes": "the number of SiH₃ groups on the centre", "about": "These values are gathered from the members' own records, and the series may have further members that aren't given here. A pair of members is compared in the methods that have both. The methods disagree on it if two put it in opposite orders, each by more than any stated margin, and it's otherwise too close to tell if one is within that margin. Signs are counted likewise. A percentage is null where the mean size is within the margin. Agreement between methods doesn't show that they're right.", "quantities": [{"quantity": "the free-energy barrier at 25 °C, in kJ/mol, as the largest rise from the separate reactants, their complex or an intermediate", "methods_and_checks": ["Each cluster is a free molecule, whose name gives the bond that breaks after a dash, or as atoms 1 and 2 of its SMILES, and one step's rate isn't a film's etch rate. The functionals' values are def2-TZVPD single points by PySCF 2.15.1, in SMD water unless another continuum is named, on B3LYP-D4's structures, which a learned potential proposed, and with B3LYP-D4's vibrations. Any CCSD(T) is Psi4 1.11's DLPNO, with MP2's correction to the basis limit and ωB97M-V's solvation. The separate reactants are the cluster alone, and the etchant with its waters, each at 1 mol/L but for water, which is pure. Every method's barrier is along the path whose top is the lowest found by ωB97M-V, though it may start from a minimum beside that path, and every method's highest free energy is on that same path, which needn't be the lowest by the other methods. These calculations missed their check against measurements. ωB97M-V's barriers are 13 kJ/mol (17%) off on average for molecules in water, and order 49 of 53 clearly different pairs rightly, but its differences are about as far off as the measured ones are large. Against films' etch rates it's 27 kJ/mol (30%) off for Si, Ge and their compounds, and 44 (54%) too low for metals' oxides. It orders only 24 of 35 clear pairs of films rightly, and wrongly makes nitride faster than silica in dilute HF, and Ge slower than Si in H₂O₂.", "In our oxidations by peroxides, ωB97M-V is on average 14 kJ/mol (about 12% of the barrier) above CCSD(T) at 100 highest saddles whose O–O is over 1.7 Å, by up to 49, but on average level with it at 292 shorter ones. So a barrier with a long O–O is probably too high, and its choice between two mechanisms with unlike O–O lengths is unreliable.", "The products' complex is the lowest oxidised form that was found, which may lie further steps beyond the last saddle.", "The etchant's parts start together, and the cost of bringing them together from a dilute bath is left out."], "members": [{"member": "SiH₃–SiH₃", "note": "Oxidation in one step. Its zero leaves out the coming together of C₂H₄O₃ and HF from a dilute bath, whose free energy is +7 kJ/mol by ωB97M-V at 1 mol/L, from three waters round each.", "ωB97M-V": 120.9, "PBE0-D3(BJ)": 105.6, "r²SCAN-D4": 79.4, "LC-ωPBE-D3(BJ)": 135.1, "ωB97M-V in C-PCM": 127.8}, {"member": "SiH(SiH₃)₂–SiH₃", "note": "Oxidation in one step. Its zero leaves out the coming together of C₂H₄O₃ and HF from a dilute bath, whose free energy is +7 kJ/mol by ωB97M-V at 1 mol/L, from three waters round each.", "ωB97M-V": 119.1, "PBE0-D3(BJ)": 108.1, "r²SCAN-D4": 81.5, "LC-ωPBE-D3(BJ)": 137.1, "ωB97M-V in C-PCM": 123.5}, {"member": "Si(SiH₃)₃–SiH₃", "note": "Oxidation in several steps. Its zero leaves out the coming together of C₂H₄O₃ and HF from a dilute bath, whose free energy is +7 kJ/mol by ωB97M-V at 1 mol/L, from three waters round each. Its record lists a doubt.", "ωB97M-V": 111.5, "PBE0-D3(BJ)": 104.7, "LC-ωPBE-D3(BJ)": 127.0, "ωB97M-V in C-PCM": 127.7}]}, {"quantity": "the path's highest free energy above the separate reactants at 25 °C, in kJ/mol", "methods_and_checks": ["Each cluster is a free molecule, whose name gives the bond that breaks after a dash, or as atoms 1 and 2 of its SMILES, and one step's rate isn't a film's etch rate. The functionals' values are def2-TZVPD single points by PySCF 2.15.1, in SMD water unless another continuum is named, on B3LYP-D4's structures, which a learned potential proposed, and with B3LYP-D4's vibrations. Any CCSD(T) is Psi4 1.11's DLPNO, with MP2's correction to the basis limit and ωB97M-V's solvation. The separate reactants are the cluster alone, and the etchant with its waters, each at 1 mol/L but for water, which is pure. Every method's barrier is along the path whose top is the lowest found by ωB97M-V, though it may start from a minimum beside that path, and every method's highest free energy is on that same path, which needn't be the lowest by the other methods. These calculations missed their check against measurements. ωB97M-V's barriers are 13 kJ/mol (17%) off on average for molecules in water, and order 49 of 53 clearly different pairs rightly, but its differences are about as far off as the measured ones are large. Against films' etch rates it's 27 kJ/mol (30%) off for Si, Ge and their compounds, and 44 (54%) too low for metals' oxides. It orders only 24 of 35 clear pairs of films rightly, and wrongly makes nitride faster than silica in dilute HF, and Ge slower than Si in H₂O₂.", "In our oxidations by peroxides, ωB97M-V is on average 14 kJ/mol (about 12% of the barrier) above CCSD(T) at 100 highest saddles whose O–O is over 1.7 Å, by up to 49, but on average level with it at 292 shorter ones. So a barrier with a long O–O is probably too high, and its choice between two mechanisms with unlike O–O lengths is unreliable.", "The products' complex is the lowest oxidised form that was found, which may lie further steps beyond the last saddle.", "The etchant's parts start together, and the cost of bringing them together from a dilute bath is left out."], "members": [{"member": "SiH₃–SiH₃", "ωB97M-V": 120.9, "PBE0-D3(BJ)": 105.6, "r²SCAN-D4": 79.4, "LC-ωPBE-D3(BJ)": 135.1, "ωB97M-V in C-PCM": 127.8}, {"member": "SiH(SiH₃)₂–SiH₃", "ωB97M-V": 119.1, "PBE0-D3(BJ)": 108.1, "r²SCAN-D4": 81.5, "LC-ωPBE-D3(BJ)": 137.1, "ωB97M-V in C-PCM": 123.5}, {"member": "Si(SiH₃)₃–SiH₃", "ωB97M-V": 111.5, "PBE0-D3(BJ)": 104.7, "LC-ωPBE-D3(BJ)": 127.0, "ωB97M-V in C-PCM": 127.7}]}]}